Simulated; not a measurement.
{"material": "Fd-3m ZnGa₂O₄(111) on Pmn2₁ Cu₃AsS₄(110)", "family": "junctions of semiconductors and insulators", "design": {"substrate": "Cu3AsS4", "film": "ZnGa2O4", "fit": 1}, "method": "One abrupt interface between two stoichiometric slabs in vacuum, at 0 K, with the film strained to the substrate. Indices are on the axes of each space group's standard setting. Each crystal was relaxed beforehand in r²SCAN+rVV10 in VASP. The learned potential PET-MAD ranked its faces and endings, and with D3 chose the arrangement, and but for magnetic metals and some other magnets set the film's thinning and inner displacements and each slab's far face, which DFT holds as they are. r²SCAN+rVV10 in our DFT code (PAW, 480 eV, dipole correction) relaxed up to 6 Å on each side of the interface, and the same atoms of each slab alone, for up to three pairs of endings. The values are those of the pair with the highest work of separation less the cost of its two cuts, which is the potential's less what the bare slabs gain in DFT. Band edges are those of the unstrained bulk crystals in HSE06, plus any spin–orbit shift from r²SCAN in VASP, lined up by the atoms' potentials in each slab's middle, and followed to the interface along any field there.", "check_against_measurements": {"summary": "The valence offsets were compared with published measurements on 103 pairs, whatever face was measured, and the conduction offsets on 40, many of them derived from measured gaps. They were 0.91 and 0.93 eV off (root mean square). Half of the valence offsets were within 0.38 eV, but 19 missed by over 1 eV, and the worst by 3.9 eV. Sorted afterwards, those with a face that is said to be made neutral by a partly filled plane, or with a warning of a field, did no better than predicting no change, and those with a gap of over 6 eV were about 1.2 eV off. The work and the dipole are unchecked. About a fifth of the library was added after this comparison: most of its magnets, ordered alloys and semimetals, every crystal of over 24 atoms, and those with Pr, Nd or a noble gas.", "properties": {"valence offset": {"bar": "missed, with a mean error in a change of 0.92 eV, against a bar of 0.35 and 1.76 for predicting no change", "least_change_taken_as_resolved": "0.95 eV"}, "conduction offset": {"bar": "missed, with a mean error in a change of 0.70 eV, against a bar of 0.35 and 1.42 for predicting no change", "least_change_taken_as_resolved": "0.95 eV"}}}, "known_limit": "Our DFT code often warns that a k-mesh, which is shifted off Γ, lacks the crystal's symmetry. For 107 bulk crystals with that warning, the HSE06 gaps were within 0.1 eV of VASP's. Its effect on the slabs is untested.", "warnings": ["Nothing tests how far the two crystals would react in time, or whether this interface could be grown. Other faces, endings or oxygen contents can give very different values."], "caution": "Some of these results are doubtful; see the notes after them.", "substrate": {"formula": "Cu3AsS4", "space_group": "Pmn2_1", "lattice_lengths_A": [7.335, 6.383, 6.107], "face": "(110)", "cells_in_the_ending": 1, "outer_planes_before_relaxing": "CuS, CuS at 0.4 Å, CuS at 1.2 Å, AsS at 1.6 Å", "on_the_relaxed_bare_face": "each element's outermost atom lies at a depth of 0.0 Å for S, 0.7 Å for Cu and 1.6 Å for As", "hse06_gap_eV": 0.97, "r2scan_rvv10_gap_without_spin_orbit_coupling_eV": 0.2, "spin_orbit_coupling_included": true, "bare_ionisation_energy_eV": 5.48, "bare_electron_affinity_eV": 4.51}, "film": {"formula": "ZnGa2O4", "space_group": "Fd-3m", "lattice_lengths_A": [8.322, 8.322, 8.322], "face": "(111)", "cells_in_the_ending": 2, "outer_planes_before_relaxing": "Ga, Zn₂ at 0.6 Å, O₈ at 1.3 Å, Ga₆ at 2.4 Å", "on_the_relaxed_bare_face": "each element's outermost atom lies at a depth of 0.0 Å for Ga, 0.7 Å for Zn and 0.8 Å for O", "note": "The lattice lengths are the unstrained crystal's, and the bare levels the strained film's.", "hse06_gap_eV": 4.42, "r2scan_rvv10_gap_without_spin_orbit_coupling_eV": 3.2, "spin_orbit_coupling_included": true, "bare_ionisation_energy_eV": 6.45, "bare_electron_affinity_eV": 2.03}, "fit": "2 cells of ZnGa₂O₄(111) on 1 of Cu₃AsS₄(110), with [1-10] along [001], in 59.4 Å² and 192 atoms; the film is strained by +3.8% and −4.6% in the plane and +0.4% along its normal", "values": {"valence_offset_eV": -1.76, "conduction_offset_eV": 1.69, "work_of_separation_J_per_m2": 1.35, "shortest_distance_across_A": 1.97, "interface_dipole_eV": -0.8, "alignment": "straddling (type I), with the lower conduction edge in Cu₃AsS₄ and the higher valence edge in Cu₃AsS₄"}, "standard_errors": {"valence_offset_eV": 0.06, "conduction_offset_eV": 0.06, "interface_dipole_eV": 0.06}, "definitions": {"valence_offset_eV": "The film's valence edge less the substrate's.", "conduction_offset_eV": "The film's conduction edge less the substrate's.", "work_of_separation_J_per_m2": "The energy to part the interface into two relaxed slabs, with the film still strained.", "shortest_distance_across_A": "The shortest distance between an atom of the substrate and one of the film.", "interface_dipole_eV": "How far joining raises the film's levels against the substrate's, from where a common vacuum level puts them.", "standard_errors": "Rough allowances for tied endings, a field in a slab, charge in r²SCAN's bands or a semimetal's gap on the k-mesh. They aren't statistical, and leave out the method's own error."}, "search": ["the learned potential PET-MAD, with D3's dispersion, relaxed 32 placings, and has a work of separation of 1.29 J/m² for this one", "Cu₃AsS₄ ends, before relaxing and in one cell of its face, in CuS, CuS at 0.4 Å, CuS at 1.2 Å, AsS at 1.6 Å", "ZnGa₂O₄(111) is made neutral by a partly filled outer plane, and ends, before relaxing and in 2 cells of its face, in Ga, Zn₂ at 0.6 Å, O₈ at 1.3 Å, Ga₆ at 2.4 Å"], "other_endings": [], "bonding": "shortest distance across 1.97 Å (O–Cu, the film's atom first); contacts within 1.17 times their covalent radii and 0.7 Å of both atoms' shortest: O–Cu 5.1 per nm² at 1.97–2.12 Å, Ga–S 1.7 per nm² at 2.24 Å, Zn–S 3.4 per nm² at 2.34–2.46 Å", "structure": {"cell_A": [[6.107, 0.0, 0.0], [0.0, 9.723, 0.0], [0.0, 0.0, 57.6]], "symbols": "Cu S S Cu Cu S As S S As S Cu Cu S S Cu Cu S S Cu Cu S As S S As S Cu Cu S S Cu Cu S S Cu Cu S As S S As S Cu Cu S S Cu Cu S S Cu Cu S As S S As S Cu Cu S S Cu Cu S S Cu Cu S As S S As S Cu Cu S S Cu Ga Zn Zn O O O O O O O O Ga Ga Ga Ga Ga Ga O O O O O O O O Zn Zn Ga Ga Zn Zn O O O O O O O O Ga Ga Ga Ga Ga Ga O O O O O O O O Zn Zn Ga Ga Zn Zn O O O O O O O O Ga Ga Ga Ga Ga Ga O O O O O O O O Zn Zn Ga Ga Zn Zn O O O O O O O O Ga Ga Ga Ga Ga Ga O O O O O O O O Zn Zn Ga", "substrate_atoms": 80, "positions_from_the_learned_potential_A": [[5.86, 2.41, 7.95], [3.78, 2.03, 7.29], [0.77, 4.37, 7.76], [2.85, 3.8, 8.25], [5.82, 8.49, 9.13], [3.76, 8.4, 8.43], [3.04, 0.7, 8.89], [0.78, 0.65, 8.79], [3.89, 5.04, 9.73], [0.02, 4.95, 9.76], [0.86, 6.98, 10.21], [3.12, 7.12, 10.17], [6.07, 1.44, 10.79], [3.8, 1.43, 10.91], [0.76, 3.53, 11.31], [3.04, 3.56, 11.27], [6.1, 7.72, 12.19], [3.85, 7.72, 12.2], [0.75, 0.12, 12.51], [3.01, 0.06, 12.55], [6.06, 4.27, 13.3], [3.81, 4.24, 13.36], [3.06, 6.32, 13.75], [0.82, 6.31, 13.77], [3.87, 0.81, 14.5], [0.0, 0.79, 14.52], [0.75, 2.87, 14.92], [3.01, 2.85, 14.97], [6.06, 7.05, 15.73], [3.81, 7.0, 15.76], [0.78, 9.14, 16.1], [3.05, 9.14, 16.1], [6.1, 3.51, 16.99], [3.83, 3.51, 16.99], [0.75, 5.65, 17.33], [3.01, 5.6, 17.36], [6.06, 0.08, 18.12], [3.81, 0.05, 18.17], [3.06, 2.13, 18.57], [0.82, 2.12, 18.59], [3.87, 6.34, 19.32], [0.0, 6.33, 19.34], [0.75, 8.41, 19.73], [3.01, 8.38, 19.79], [6.06, 2.86, 20.54], [3.81, 2.81, 20.57], [0.78, 4.95, 20.91], [3.05, 4.95, 20.92], [6.1, 9.04, 21.8], [3.83, 9.04, 21.81], [0.75, 1.46, 22.14], [3.01, 1.41, 22.18], [6.06, 5.61, 22.93], [3.81, 5.59, 22.99], [3.06, 7.67, 23.38], [0.82, 7.65, 23.4], [3.87, 2.15, 24.13], [0.0, 2.14, 24.15], [0.75, 4.22, 24.55], [3.01, 4.19, 24.6], [6.06, 8.44, 25.31], [3.82, 8.32, 25.41], [0.81, 0.77, 25.72], [3.07, 0.72, 25.7], [0.03, 4.78, 26.67], [3.85, 4.87, 26.63], [0.75, 6.99, 26.83], [3.02, 6.99, 27.11], [0.03, 1.6, 27.67], [3.9, 1.39, 27.72], [3.12, 3.45, 28.19], [0.86, 3.51, 28.44], [3.85, 7.51, 29.19], [6.06, 7.56, 28.83], [0.8, 0.08, 29.2], [2.97, 9.48, 28.86], [0.25, 4.1, 30.61], [4.03, 3.95, 30.14], [1.1, 6.27, 30.09], [3.41, 5.93, 31.05], [3.56, 9.25, 50.31], [3.56, 2.99, 49.56], [0.51, 7.65, 49.62], [5.23, 3.6, 49.29], [3.56, 1.06, 49.39], [1.89, 3.6, 49.3], [2.15, 8.51, 49.5], [0.51, 5.94, 49.12], [4.97, 8.51, 49.49], [3.56, 6.02, 49.13], [0.51, 1.05, 49.14], [5.15, 0.35, 48.13], [3.56, 7.49, 48.02], [1.96, 0.34, 48.13], [2.01, 5.16, 48.24], [0.51, 2.78, 48.32], [5.11, 5.16, 48.24], [3.56, 9.22, 47.25], [0.51, 4.34, 47.12], [1.89, 1.8, 46.93], [3.56, 4.42, 47.03], [5.23, 1.81, 46.93], [4.92, 6.7, 46.91], [0.51, 9.22, 47.06], [2.2, 6.7, 46.92], [3.56, 2.64, 46.31], [0.51, 7.41, 46.3], [3.56, 5.82, 45.73], [0.51, 1.03, 45.75], [3.56, 9.13, 45.15], [0.51, 4.26, 45.2], [5.25, 0.19, 44.48], [3.56, 7.31, 44.45], [1.87, 0.19, 44.48], [2.2, 5.06, 44.48], [0.5, 2.44, 44.45], [4.92, 5.05, 44.48], [3.56, 2.53, 44.36], [0.5, 7.39, 44.36], [5.09, 6.62, 43.32], [3.56, 4.19, 43.32], [2.03, 6.62, 43.32], [2.03, 1.76, 43.32], [0.51, 9.05, 43.32], [5.08, 1.76, 43.32], [3.56, 5.85, 42.28], [0.51, 0.99, 42.28], [1.87, 8.18, 42.15], [3.56, 1.07, 42.19], [5.25, 8.19, 42.16], [4.92, 3.32, 42.15], [0.51, 5.93, 42.19], [2.19, 3.32, 42.16], [3.56, 8.99, 41.5], [0.5, 4.13, 41.5], [3.56, 2.57, 40.91], [0.51, 7.43, 40.91], [3.56, 5.87, 40.31], [0.51, 1.01, 40.31], [5.25, 6.68, 39.66], [3.56, 4.06, 39.62], [1.87, 6.67, 39.66], [2.2, 1.82, 39.66], [0.5, 8.93, 39.62], [4.92, 1.81, 39.66], [3.56, 9.01, 39.54], [0.5, 4.15, 39.54], [5.09, 3.38, 38.49], [3.56, 0.95, 38.5], [2.03, 3.38, 38.5], [2.03, 8.24, 38.49], [0.51, 5.81, 38.5], [5.08, 8.24, 38.5], [3.56, 2.61, 37.45], [0.51, 7.47, 37.45], [1.87, 4.94, 37.33], [3.56, 7.55, 37.37], [5.25, 4.95, 37.33], [4.92, 0.08, 37.33], [0.51, 2.69, 37.37], [2.19, 0.08, 37.33], [3.56, 5.73, 36.71], [0.5, 0.88, 36.65], [3.56, 9.01, 36.09], [0.5, 4.15, 36.09], [3.56, 2.58, 35.49], [0.51, 7.37, 35.51], [5.29, 3.29, 34.86], [3.56, 0.77, 34.77], [1.82, 3.29, 34.86], [2.19, 8.2, 34.89], [0.5, 5.57, 34.76], [4.94, 8.2, 34.88], [3.58, 5.66, 34.78], [0.51, 0.8, 34.62], [5.03, 9.69, 33.67], [3.57, 7.28, 33.69], [2.08, 9.69, 33.68], [2.08, 4.83, 33.7], [0.5, 2.46, 33.67], [5.04, 4.84, 33.67], [3.56, 8.93, 32.69], [0.48, 4.03, 32.57], [1.86, 1.5, 32.35], [3.55, 3.97, 32.85], [5.26, 1.49, 32.33], [4.88, 6.38, 32.54], [0.5, 8.95, 32.55], [2.21, 6.4, 32.64], [3.55, 2.34, 31.93], [0.48, 7.08, 32.18], [0.51, 0.65, 31.37]], "relaxed_positions_A": [[5.86, 2.41, 7.95], [3.78, 2.03, 7.29], [0.77, 4.37, 7.76], [2.85, 3.8, 8.25], [5.82, 8.49, 9.13], [3.76, 8.4, 8.43], [3.04, 0.7, 8.89], [0.78, 0.65, 8.79], [3.89, 5.04, 9.73], [0.02, 4.95, 9.76], [0.86, 6.98, 10.21], [3.12, 7.12, 10.17], [6.07, 1.44, 10.79], [3.8, 1.43, 10.91], [0.76, 3.53, 11.31], [3.04, 3.56, 11.27], [6.1, 7.72, 12.19], [3.85, 7.72, 12.2], [0.75, 0.12, 12.51], [3.01, 0.06, 12.55], [6.06, 4.27, 13.3], [3.81, 4.24, 13.36], [3.06, 6.32, 13.75], [0.82, 6.31, 13.77], [3.87, 0.81, 14.5], [0.0, 0.79, 14.52], [0.75, 2.87, 14.92], [3.01, 2.85, 14.97], [6.06, 7.05, 15.73], [3.81, 7.0, 15.76], [0.78, 9.14, 16.1], [3.05, 9.14, 16.1], [6.1, 3.51, 16.99], [3.83, 3.51, 16.99], [0.75, 5.65, 17.33], [3.01, 5.6, 17.36], [6.06, 0.08, 18.12], [3.81, 0.05, 18.17], [3.06, 2.13, 18.57], [0.82, 2.12, 18.59], [3.87, 6.34, 19.32], [0.0, 6.33, 19.34], [0.75, 8.41, 19.73], [3.01, 8.38, 19.79], [6.06, 2.86, 20.54], [3.81, 2.81, 20.57], [0.78, 4.95, 20.91], [3.05, 4.95, 20.92], [6.1, 9.04, 21.8], [3.83, 9.04, 21.81], [0.75, 1.46, 22.14], [3.01, 1.41, 22.18], [6.06, 5.61, 22.93], [3.81, 5.59, 22.99], [3.06, 7.67, 23.38], [0.82, 7.65, 23.4], [3.87, 2.15, 24.13], [0.0, 2.14, 24.15], [0.75, 4.22, 24.55], [3.01, 4.19, 24.6], [6.04, 8.44, 25.31], [3.8, 8.31, 25.41], [0.8, 0.76, 25.72], [3.06, 0.72, 25.69], [0.04, 4.77, 26.67], [3.85, 4.86, 26.62], [0.74, 6.98, 26.83], [3.01, 6.97, 27.11], [0.04, 1.63, 27.66], [3.92, 1.33, 27.7], [3.13, 3.42, 28.16], [0.86, 3.54, 28.44], [3.83, 7.46, 29.2], [6.07, 7.55, 28.84], [0.84, 0.14, 29.22], [3.0, 9.46, 28.92], [0.21, 4.16, 30.63], [4.03, 3.91, 30.13], [1.14, 6.26, 30.11], [3.38, 5.86, 31.12], [3.55, 9.24, 50.32], [3.55, 2.99, 49.57], [0.49, 7.64, 49.63], [5.22, 3.59, 49.31], [3.55, 1.05, 49.4], [1.88, 3.59, 49.31], [2.14, 8.51, 49.51], [0.5, 5.94, 49.13], [4.96, 8.5, 49.5], [3.55, 6.01, 49.14], [0.5, 1.04, 49.15], [5.14, 0.34, 48.14], [3.55, 7.48, 48.03], [1.95, 0.34, 48.14], [2.0, 5.15, 48.26], [0.5, 2.78, 48.34], [5.1, 5.15, 48.25], [3.55, 9.21, 47.26], [0.5, 4.33, 47.13], [1.87, 1.8, 46.95], [3.55, 4.42, 47.05], [5.22, 1.8, 46.95], [4.91, 6.7, 46.93], [0.49, 9.21, 47.07], [2.19, 6.7, 46.93], [3.55, 2.64, 46.33], [0.5, 7.4, 46.31], [3.55, 5.81, 45.74], [0.49, 1.02, 45.76], [3.55, 9.12, 45.16], [0.49, 4.25, 45.21], [5.24, 0.19, 44.5], [3.54, 7.3, 44.46], [1.86, 0.18, 44.49], [2.19, 5.05, 44.5], [0.49, 2.44, 44.46], [4.91, 5.04, 44.49], [3.55, 2.52, 44.37], [0.49, 7.38, 44.37], [5.07, 6.61, 43.33], [3.55, 4.18, 43.33], [2.02, 6.61, 43.33], [2.02, 1.75, 43.33], [0.5, 9.04, 43.33], [5.07, 1.75, 43.33], [3.55, 5.84, 42.29], [0.5, 0.98, 42.29], [1.86, 8.17, 42.17], [3.55, 1.06, 42.2], [5.24, 8.18, 42.17], [4.91, 3.31, 42.17], [0.5, 5.93, 42.2], [2.18, 3.32, 42.17], [3.55, 8.98, 41.52], [0.49, 4.12, 41.52], [3.55, 2.56, 40.92], [0.49, 7.42, 40.92], [3.55, 5.86, 40.32], [0.5, 1.0, 40.32], [5.24, 6.67, 39.67], [3.54, 4.06, 39.63], [1.86, 6.67, 39.67], [2.19, 1.81, 39.67], [0.49, 8.92, 39.63], [4.91, 1.8, 39.67], [3.55, 9.0, 39.55], [0.49, 4.14, 39.55], [5.07, 3.37, 38.51], [3.55, 0.94, 38.51], [2.02, 3.37, 38.51], [2.02, 8.23, 38.51], [0.5, 5.8, 38.51], [5.07, 8.23, 38.51], [3.55, 2.6, 37.46], [0.5, 7.46, 37.46], [1.86, 4.93, 37.34], [3.55, 7.55, 37.38], [5.24, 4.94, 37.34], [4.91, 0.07, 37.34], [0.5, 2.68, 37.38], [2.18, 0.08, 37.34], [3.55, 5.73, 36.72], [0.49, 0.87, 36.67], [3.55, 9.0, 36.11], [0.48, 4.14, 36.1], [3.55, 2.59, 35.51], [0.5, 7.38, 35.52], [5.27, 3.3, 34.87], [3.55, 0.78, 34.79], [1.82, 3.3, 34.87], [2.18, 8.21, 34.9], [0.48, 5.58, 34.78], [4.92, 8.2, 34.89], [3.57, 5.67, 34.79], [0.49, 0.8, 34.64], [5.02, 9.71, 33.68], [3.56, 7.3, 33.7], [2.07, 9.7, 33.7], [2.06, 4.85, 33.72], [0.49, 2.47, 33.68], [5.03, 4.85, 33.68], [3.54, 8.95, 32.7], [0.46, 4.05, 32.58], [1.85, 1.52, 32.38], [3.53, 4.02, 32.82], [5.25, 1.5, 32.35], [4.86, 6.39, 32.54], [0.49, 8.97, 32.56], [2.19, 6.42, 32.66], [3.54, 2.36, 31.97], [0.46, 7.1, 32.19], [0.51, 0.67, 31.38]], "largest_force_eV_per_A": 0.024}, "notes_on_the_results": {"warnings": ["The slab of ZnGa₂O₄ carries a field, by which its levels are put 0.40 eV lower at the interface than in its middle. The values are less sure for that.", "Alone, the slab of ZnGa₂O₄ has states deep in its gap, as a face that isn't fully reconstructed does. Its bare levels, the dipole and the work may therefore be far from a real surface's, and so may the line-up where the crystals hardly bond."]}, "run_times": ["structure search with the learned potential PET-MAD and D3 (192 atoms): 687 s on 16 vCPUs (AMD EPYC).", "r²SCAN+rVV10 potentials and edges of a bulk crystal in our DFT code, 2 runs (14 to 16 atoms): 4 to 9 s each on 16 vCPUs (AMD EPYC).", "HSE06 band edges of a bulk crystal in our DFT code, 2 runs (14 to 16 atoms): 18 to 26 s each on 16 vCPUs (Intel Xeon).", "r²SCAN+rVV10 relaxation of a slab in our DFT code, 3 runs (80 to 192 atoms): 100 to 1,378 s each on 16 vCPUs (AMD EPYC, Intel Xeon).", "r²SCAN+rVV10 single point of a slab in our DFT code, 3 runs (80 to 192 atoms): 51 to 450 s each on 16 vCPUs (Intel Xeon)."]}